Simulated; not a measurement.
{"series": "Selective deposition: Mo(CO)₆ [hexacarbonylmolybdenum] on a layer of SiMe₂(NMe₂)₂ [bis(dimethylamino)dimethylsilane] on each surface", "what_changes": "the surface", "about": "These values are gathered from the members' own records, and the series may have further members that aren't given here. A pair of members is compared in the methods that have both. The methods disagree on it if two put it in opposite orders, each by more than any stated margin, and it's otherwise too close to tell if one is within that margin. Signs are counted likewise. A percentage is null where the mean size is within the margin. Agreement between methods doesn't show that they're right.", "quantities": [{"quantity": "the whole precursor's adsorption energy on the full layer, in eV", "methods_and_checks": ["Plane-wave PAW DFT on slabs in the DFT code. Learned potentials proposed the structures, r²SCAN+rVV10 converged them, and any other method is a single point on those. Energies have no zero-point terms. Each member has the fastest of its searched reactions, by transition-state theory at 250 °C and 10 Pa, so the sort can change along the series. A product can fall back until its by-product leaves, or until a further step uses it up, which is assumed to take a second. An H atom that splits off an arriving molecule on a metal is assumed not to return. The layer is one packing in a small periodic cell, on an ideal slab, and a missing molecule repeats in every cell. A real layer has a range of gaps, and boundaries and dirt, and can spread aside to make room. A co-reactant can also change it, as by hydrolysing a silane's remaining ligands. So these numbers don't say whether a real film grows. No barrier in a layer has been checked against a measurement. Forty cases on layers were searched again, from another seed and with twice the effort. In r²SCAN+rVV10, 76 bound states moved by 0.06 eV on average (5% of the binding), and three were lower by 0.2 to 0.9 eV. 126 reactions' tops moved by 0.15 eV (13% of their mean distance from the gas's level): 12 were lower by 0.2 to 1.3 eV, and 14 higher by 0.2 to 1.0. So the fastest rate at 250 °C moved over a hundredfold on 17 of 75 faces. Both searches share their potentials and their rules for sites, and can miss the same path. These are calculated steps on ideal slabs, and no forecast of whether or where a film grows, even where the methods agree. A rule that we built on such steps called 22 of 50 published cases of selective deposition rightly (44%), where always saying “no selectivity” gets 25."], "members": [{"member": "amorphous Al₂O₃ with 7.2 OH per nm²", "r²SCAN+rVV10": -0.54, "rev-vdW-DF2": -0.43, "optB88-vdW": -0.71, "HSE06-D3(BJ)": -0.59, "ωB97M-V": -0.58}, {"member": "amorphous SiO₂ with 4.1 OH per nm²", "r²SCAN+rVV10": -0.55, "rev-vdW-DF2": -0.45, "optB88-vdW": -0.76, "HSE06-D3(BJ)": -0.6, "ωB97M-V": -0.61}, {"member": "bare Mo(110)", "r²SCAN+rVV10": -0.51, "rev-vdW-DF2": -0.44, "optB88-vdW": -0.66}, {"member": "bare TiN(100)", "r²SCAN+rVV10": -0.76, "rev-vdW-DF2": -0.43, "optB88-vdW": -0.76}]}, {"quantity": "the energy of the fastest reaction's top on the full layer, from the reactants, in eV", "methods_and_checks": ["Plane-wave PAW DFT on slabs in the DFT code. Learned potentials proposed the structures, r²SCAN+rVV10 converged them, and any other method is a single point on those. Energies have no zero-point terms. Each member has the fastest of its searched reactions, by transition-state theory at 250 °C and 10 Pa, so the sort can change along the series. A product can fall back until its by-product leaves, or until a further step uses it up, which is assumed to take a second. An H atom that splits off an arriving molecule on a metal is assumed not to return. The layer is one packing in a small periodic cell, on an ideal slab, and a missing molecule repeats in every cell. A real layer has a range of gaps, and boundaries and dirt, and can spread aside to make room. A co-reactant can also change it, as by hydrolysing a silane's remaining ligands. So these numbers don't say whether a real film grows. No barrier in a layer has been checked against a measurement. Forty cases on layers were searched again, from another seed and with twice the effort. In r²SCAN+rVV10, 76 bound states moved by 0.06 eV on average (5% of the binding), and three were lower by 0.2 to 0.9 eV. 126 reactions' tops moved by 0.15 eV (13% of their mean distance from the gas's level): 12 were lower by 0.2 to 1.3 eV, and 14 higher by 0.2 to 1.0. So the fastest rate at 250 °C moved over a hundredfold on 17 of 75 faces. Both searches share their potentials and their rules for sites, and can miss the same path. These are calculated steps on ideal slabs, and no forecast of whether or where a film grows, even where the methods agree. A rule that we built on such steps called 22 of 50 published cases of selective deposition rightly (44%), where always saying “no selectivity” gets 25."], "members": [{"member": "amorphous Al₂O₃ with 7.2 OH per nm²", "note": "Mo(CO)₆ → Mo(CO)₅* + CO.", "r²SCAN+rVV10": 0.99, "rev-vdW-DF2": 1.19, "optB88-vdW": 0.82, "HSE06-D3(BJ)": 0.98, "ωB97M-V": 0.9}, {"member": "amorphous SiO₂ with 4.1 OH per nm²", "note": "Mo(CO)₆ → Mo(CO)₅* + CO.", "r²SCAN+rVV10": 0.97, "rev-vdW-DF2": 1.15, "optB88-vdW": 0.79, "HSE06-D3(BJ)": 1.01, "ωB97M-V": 0.79}, {"member": "bare Mo(110)", "note": "Mo(CO)₆ → Mo(CO)₅* + CO*. Its top is a constrained structure, and no saddle. Somewhere on its path inhibitors have moved across the face, with no barrier calculated for that.", "r²SCAN+rVV10": 0.31, "rev-vdW-DF2": 0.55, "optB88-vdW": 0.22}, {"member": "bare TiN(100)", "note": "Mo(CO)₆ → Mo(CO)₅* + CO*. It rises to its products."}]}, {"quantity": "the whole precursor's adsorption energy on the layer with one molecule missing, in eV", "methods_and_checks": ["Plane-wave PAW DFT on slabs in the DFT code. Learned potentials proposed the structures, r²SCAN+rVV10 converged them, and any other method is a single point on those. Energies have no zero-point terms. Each member has the fastest of its searched reactions, by transition-state theory at 250 °C and 10 Pa, so the sort can change along the series. A product can fall back until its by-product leaves, or until a further step uses it up, which is assumed to take a second. An H atom that splits off an arriving molecule on a metal is assumed not to return. The layer is one packing in a small periodic cell, on an ideal slab, and a missing molecule repeats in every cell. A real layer has a range of gaps, and boundaries and dirt, and can spread aside to make room. A co-reactant can also change it, as by hydrolysing a silane's remaining ligands. So these numbers don't say whether a real film grows. No barrier in a layer has been checked against a measurement. Forty cases on layers were searched again, from another seed and with twice the effort. In r²SCAN+rVV10, 76 bound states moved by 0.06 eV on average (5% of the binding), and three were lower by 0.2 to 0.9 eV. 126 reactions' tops moved by 0.15 eV (13% of their mean distance from the gas's level): 12 were lower by 0.2 to 1.3 eV, and 14 higher by 0.2 to 1.0. So the fastest rate at 250 °C moved over a hundredfold on 17 of 75 faces. Both searches share their potentials and their rules for sites, and can miss the same path. These are calculated steps on ideal slabs, and no forecast of whether or where a film grows, even where the methods agree. A rule that we built on such steps called 22 of 50 published cases of selective deposition rightly (44%), where always saying “no selectivity” gets 25."], "members": [{"member": "amorphous Al₂O₃ with 7.2 OH per nm²", "r²SCAN+rVV10": -0.79, "rev-vdW-DF2": -0.63, "optB88-vdW": -0.93, "HSE06-D3(BJ)": -0.86, "ωB97M-V": -0.84}, {"member": "amorphous SiO₂ with 4.1 OH per nm²", "r²SCAN+rVV10": -0.59, "rev-vdW-DF2": -0.5, "optB88-vdW": -0.81, "HSE06-D3(BJ)": -0.69, "ωB97M-V": -0.65}, {"member": "bare Mo(110)", "r²SCAN+rVV10": -0.63, "rev-vdW-DF2": -0.51, "optB88-vdW": -0.75}, {"member": "bare TiN(100)", "r²SCAN+rVV10": -1.81, "rev-vdW-DF2": -1.25, "optB88-vdW": -1.55}]}, {"quantity": "the energy of the fastest reaction's top on the layer with one molecule missing, from the reactants, in eV", "methods_and_checks": ["Plane-wave PAW DFT on slabs in the DFT code. Learned potentials proposed the structures, r²SCAN+rVV10 converged them, and any other method is a single point on those. Energies have no zero-point terms. Each member has the fastest of its searched reactions, by transition-state theory at 250 °C and 10 Pa, so the sort can change along the series. A product can fall back until its by-product leaves, or until a further step uses it up, which is assumed to take a second. An H atom that splits off an arriving molecule on a metal is assumed not to return. The layer is one packing in a small periodic cell, on an ideal slab, and a missing molecule repeats in every cell. A real layer has a range of gaps, and boundaries and dirt, and can spread aside to make room. A co-reactant can also change it, as by hydrolysing a silane's remaining ligands. So these numbers don't say whether a real film grows. No barrier in a layer has been checked against a measurement. Forty cases on layers were searched again, from another seed and with twice the effort. In r²SCAN+rVV10, 76 bound states moved by 0.06 eV on average (5% of the binding), and three were lower by 0.2 to 0.9 eV. 126 reactions' tops moved by 0.15 eV (13% of their mean distance from the gas's level): 12 were lower by 0.2 to 1.3 eV, and 14 higher by 0.2 to 1.0. So the fastest rate at 250 °C moved over a hundredfold on 17 of 75 faces. Both searches share their potentials and their rules for sites, and can miss the same path. These are calculated steps on ideal slabs, and no forecast of whether or where a film grows, even where the methods agree. A rule that we built on such steps called 22 of 50 published cases of selective deposition rightly (44%), where always saying “no selectivity” gets 25."], "members": [{"member": "amorphous Al₂O₃ with 7.2 OH per nm²", "note": "Mo(CO)₆ → Mo(CO)₅* + CO. Somewhere on its path other bonds changed too, or an inhibitor was pushed up.", "r²SCAN+rVV10": 0.28, "rev-vdW-DF2": 0.48, "optB88-vdW": 0.16, "HSE06-D3(BJ)": 0.29, "ωB97M-V": 0.31}, {"member": "amorphous SiO₂ with 4.1 OH per nm²", "note": "Mo(CO)₆ → Mo(CO)₅* + CO.", "r²SCAN+rVV10": 0.83, "rev-vdW-DF2": 1.0, "optB88-vdW": 0.59, "HSE06-D3(BJ)": 0.77, "ωB97M-V": 0.65}, {"member": "bare Mo(110)", "note": "No further reaction was searched, since in the learned potential the precursor reacts freely with the face itself. The products of scission of its Mo–CO bond didn't keep their bonds as DFT relaxed them."}, {"member": "bare TiN(100)", "note": "Mo(CO)₆ → Mo(CO)₅* + CO*. Its top is a constrained structure, and no saddle.", "r²SCAN+rVV10": -1.57, "rev-vdW-DF2": -1.06, "optB88-vdW": -1.34}]}]}